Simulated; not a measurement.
{"formula": "Ta3P6TeO24", "space_group": "R3", "property": "a calculation that gave no result", "of": {"calculation": "the phonons' Boltzmann equation", "settings": {"functional": "r2SCAN", "temperature": 300, "grain": 100}}, "method": {"name": "the phonons' Boltzmann equation, for the crystal as relaxed in r²SCAN", "program": "dft"}, "notes": ["The remaining notes are on the crystal's structure and ground state.", "The magnetic orders were compared without spin–orbit coupling, which is strong on Ta, and can change which is lowest.", "r²SCAN can choose the wrong magnetic order, or give one to a crystal that really has none."], "caution": "The crystal's structure or ground state is in some doubt; see the notes after the results.", "structure": {"cell": {"a": 8.737, "c": 22.33}, "sites": [["Ta", "3a", 0, 0, 0], ["Ta", "3a", 0, 0, 0.2149], ["Ta", "3a", 0, 0, 0.4973], ["P", "9b", -0.0028, 0.7161, 0.6065], ["P", "9b", 0.0158, 0.2831, 0.1053], ["Te", "3a", 0, 0, 0.7129], ["O", "9b", 0.0199, 0.1893, 0.163], ["O", "9b", 0.0134, 0.8234, 0.5499], ["O", "9b", 0.0723, 0.2157, 0.0514], ["O", "9b", 0.0759, 0.2419, 0.7649], ["O", "9b", 0.1459, 0.6701, 0.9298], ["O", "9b", 0.156, 0.4799, 0.114], ["O", "9b", 0.1863, 0.7382, 0.3249], ["O", "9b", 0.1747, 0.7301, 0.6192]], "relaxed_in": "r²SCAN", "starting_structure": "a guess, made by putting other elements into another crystal's structure, and relaxing or resizing it with learned potentials"}, "ground_state": {"method": "r²SCAN", "program": "dft", "energy_above_hull_meV_per_atom": 23, "magnetic_order": "ferromagnetic"}, "notes_on_the_results": {"notes": ["The conductivity isn't settled, since in 14 of the 46 pairs of displaced supercells the electrons settled with other magnetic moments than the crystal's at rest.", "The remaining notes are on the crystal's structure and ground state.", "Without a U, the gap in r²SCAN of a compound with moments on an open d shell can be several times too narrow."]}, "run_times": {"this_calculation": ["Drawing of randomly displaced supercells: 5 s on 4 vCPUs (Intel Xeon).", "r²SCAN single point, 96 runs (spin-polarised): from 79 s (102 atoms, 12 k-points) to 17 min (170 atoms, 12 k-points) on 16 vCPUs (AMD EPYC), summing to 7.3 h.", "Together these used 117 vCPU-hours."]}}